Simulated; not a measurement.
{"material": "I4₁/a CaMoO₄(001) on P6₃mc CdSe(11-20)", "family": "junctions of semiconductors and insulators", "design": {"substrate": "CdSe", "film": "CaMoO4", "fit": 1}, "method": "One abrupt interface between two stoichiometric slabs in vacuum, at 0 K, with the film strained to the substrate. Indices are on the axes of each space group's standard setting. Each crystal was relaxed beforehand in r²SCAN+rVV10 in VASP. The learned potential PET-MAD ranked its faces and endings, and with D3 chose the arrangement, and but for magnetic metals and some other magnets set the film's thinning and inner displacements and each slab's far face, which DFT holds as they are. r²SCAN+rVV10 in our DFT code (PAW, 480 eV, dipole correction) relaxed up to 6 Å on each side of the interface, and the same atoms of each slab alone, for up to three pairs of endings. The values are those of the pair with the highest work of separation less the cost of its two cuts, which is the potential's less what the bare slabs gain in DFT. Band edges are those of the unstrained bulk crystals in HSE06, plus any spin–orbit shift from r²SCAN in VASP, lined up by the atoms' potentials in each slab's middle, and followed to the interface along any field there.", "check_against_measurements": {"summary": "The valence offsets were compared with published measurements on 103 pairs, whatever face was measured, and the conduction offsets on 40, many of them derived from measured gaps. They were 0.91 and 0.93 eV off (root mean square). Half of the valence offsets were within 0.38 eV, but 19 missed by over 1 eV, and the worst by 3.9 eV. Sorted afterwards, those with a face that is said to be made neutral by a partly filled plane, or with a warning of a field, did no better than predicting no change, and those with a gap of over 6 eV were about 1.2 eV off. The work and the dipole are unchecked. About a fifth of the library was added after this comparison: most of its magnets, ordered alloys and semimetals, every crystal of over 24 atoms, and those with Pr, Nd or a noble gas.", "properties": {"valence offset": {"bar": "missed, with a mean error in a change of 0.92 eV, against a bar of 0.35 and 1.76 for predicting no change", "least_change_taken_as_resolved": "0.95 eV"}, "conduction offset": {"bar": "missed, with a mean error in a change of 0.70 eV, against a bar of 0.35 and 1.42 for predicting no change", "least_change_taken_as_resolved": "0.95 eV"}}}, "known_limit": "Our DFT code often warns that a k-mesh, which is shifted off Γ, lacks the crystal's symmetry. For 107 bulk crystals with that warning, the HSE06 gaps were within 0.1 eV of VASP's. Its effect on the slabs is untested.", "warnings": ["Nothing tests how far the two crystals would react in time, or whether this interface could be grown. Other faces, endings or oxygen contents can give very different values."], "substrate": {"formula": "CdSe", "space_group": "P6_3mc", "lattice_lengths_A": [4.328, 4.328, 7.049], "face": "(11-20)", "cells_in_the_ending": 1, "outer_planes_before_relaxing": "Cd₂Se₂, Cd₂Se₂ at 2.2 Å", "on_the_relaxed_bare_face": "each element's outermost atom lies at a depth of 0.0 Å for Se and 0.7 Å for Cd", "hse06_gap_eV": 1.46, "r2scan_rvv10_gap_without_spin_orbit_coupling_eV": 1.08, "spin_orbit_coupling_included": true, "bare_ionisation_energy_eV": 6.15, "bare_electron_affinity_eV": 4.69}, "film": {"formula": "CaMoO4", "space_group": "I4_1/a", "lattice_lengths_A": [5.209, 5.209, 11.305], "face": "(001)", "cells_in_the_ending": 1, "outer_planes_before_relaxing": "O₂, CaMo at 1.0 Å, O₂ at 1.9 Å, O₂ at 2.8 Å", "on_the_relaxed_bare_face": "each element's outermost atom lies at a depth of 0.0 Å for O, 1.0 Å for Mo and 1.0 Å for Ca", "note": "The lattice lengths are the unstrained crystal's, and the bare levels the strained film's.", "hse06_gap_eV": 4.82, "r2scan_rvv10_gap_without_spin_orbit_coupling_eV": 3.75, "spin_orbit_coupling_included": true, "bare_ionisation_energy_eV": 8.46, "bare_electron_affinity_eV": 3.64}, "fit": "2 cells of CaMoO₄(001) on 1 of CdSe(11-20), with [1-10] along [0001], in 52.8 Å² and 128 atoms; the film is strained by +1.8% and −4.3% in the plane and +1.0% along its normal", "values": {"valence_offset_eV": -2.7, "conduction_offset_eV": 0.66, "work_of_separation_J_per_m2": 0.51, "shortest_distance_across_A": 2.39, "interface_dipole_eV": -0.39, "alignment": "straddling (type I), with the lower conduction edge in CdSe and the higher valence edge in CdSe"}, "standard_errors": {}, "definitions": {"valence_offset_eV": "The film's valence edge less the substrate's.", "conduction_offset_eV": "The film's conduction edge less the substrate's.", "work_of_separation_J_per_m2": "The energy to part the interface into two relaxed slabs, with the film still strained.", "shortest_distance_across_A": "The shortest distance between an atom of the substrate and one of the film.", "interface_dipole_eV": "How far joining raises the film's levels against the substrate's, from where a common vacuum level puts them."}, "search": ["the learned potential PET-MAD, with D3's dispersion, relaxed 32 placings, and has a work of separation of 0.51 J/m² for this one", "CdSe ends, before relaxing and in one cell of its face, in Cd₂Se₂, Cd₂Se₂ at 2.2 Å", "CaMoO₄ ends, before relaxing and in one cell of its face, in O₂, CaMo at 1.0 Å, O₂ at 1.9 Å, O₂ at 2.8 Å"], "other_endings": [], "bonding": "shortest distance across 2.39 Å (O–Cd, the film's atom first); contacts within 1.17 times their covalent radii and 0.7 Å of both atoms' shortest: O–Cd 3.8 per nm² at 2.39–2.41 Å, Ca–Se 3.8 per nm² at 3.06–3.07 Å", "structure": {"cell_A": [[7.049, 0.0, 0.0], [0.0, 7.497, 0.0], [0.0, 0.0, 56.0]], "symbols": "Cd Cd Se Se Cd Cd Se Se Cd Cd Se Se Cd Cd Se Se Cd Cd Se Se Cd Cd Se Se Cd Cd Se Se Cd Cd Se Se Cd Cd Se Se Cd Cd Se Se Cd Cd Se Se O O Ca Mo O O O O Ca Mo O O O O Ca Mo O O O O Ca Mo O O O O Ca Mo O O O O Ca Mo O O O O Ca Mo O O O O Ca Mo O O O O Ca Mo O O O O Ca Mo O O O O Ca Mo O O O O Ca Mo O O O O Ca Mo O O O O Ca Mo O O", "substrate_atoms": 44, "positions_from_the_learned_potential_A": [[6.67, 4.56, 7.24], [3.14, 2.93, 7.24], [4.26, 5.13, 6.54], [0.74, 2.36, 6.54], [7.03, 1.24, 8.78], [3.5, 6.25, 8.78], [4.35, 1.27, 8.88], [0.82, 6.22, 8.88], [7.02, 4.98, 11.06], [3.49, 2.51, 11.06], [4.36, 5.01, 10.99], [0.84, 2.48, 10.99], [7.05, 1.25, 13.18], [3.52, 6.25, 13.18], [4.39, 1.25, 13.18], [0.87, 6.25, 13.18], [7.05, 5.0, 15.34], [3.52, 2.5, 15.34], [4.39, 5.0, 15.34], [0.87, 2.5, 15.34], [7.05, 1.25, 17.51], [3.52, 6.25, 17.51], [4.39, 1.25, 17.51], [0.87, 6.25, 17.51], [7.05, 5.0, 19.67], [3.52, 2.5, 19.67], [4.39, 5.0, 19.67], [0.87, 2.5, 19.67], [7.05, 1.25, 21.83], [3.52, 6.25, 21.83], [4.39, 1.25, 21.83], [0.87, 6.25, 21.83], [0.01, 4.97, 23.99], [3.53, 2.54, 23.98], [4.4, 5.03, 23.99], [0.88, 2.46, 24.0], [0.03, 1.14, 26.16], [3.5, 6.36, 26.12], [4.42, 1.34, 26.15], [0.85, 6.13, 26.19], [6.81, 4.53, 28.03], [3.4, 2.9, 28.02], [4.35, 5.28, 28.32], [0.91, 2.24, 28.36], [5.9, 1.94, 49.46], [1.68, 1.6, 49.46], [3.79, 1.77, 48.42], [3.79, 5.52, 48.45], [4.04, 7.09, 47.58], [3.56, 3.95, 47.57], [5.29, 2.11, 46.63], [2.3, 1.43, 46.63], [2.03, 3.65, 45.69], [5.56, 3.65, 45.75], [3.43, 7.07, 44.72], [4.16, 3.96, 44.72], [2.39, 2.09, 43.78], [5.19, 1.45, 43.78], [3.79, 5.52, 42.8], [3.79, 1.77, 42.75], [4.1, 3.26, 41.82], [3.5, 0.29, 41.81], [1.74, 2.16, 40.94], [5.86, 1.39, 40.93], [5.56, 3.65, 39.95], [2.03, 3.65, 40.0], [3.43, 3.33, 38.98], [4.16, 0.21, 38.97], [5.92, 2.09, 38.07], [1.67, 1.45, 38.07], [3.79, 1.77, 37.1], [3.79, 5.52, 37.04], [4.1, 7.01, 36.11], [3.5, 4.04, 36.1], [5.26, 2.16, 35.21], [2.33, 1.41, 35.2], [2.04, 3.65, 34.22], [5.56, 3.65, 34.29], [3.44, 7.14, 33.27], [4.15, 3.91, 33.24], [2.3, 2.09, 32.27], [5.3, 1.37, 32.35], [3.86, 5.36, 31.35], [3.79, 1.53, 31.43], [4.14, 2.83, 30.28], [3.51, 0.07, 30.52], [2.38, 5.69, 49.46], [5.2, 5.34, 49.46], [0.27, 5.52, 48.42], [0.27, 1.77, 48.45], [0.51, 3.34, 47.58], [0.04, 0.2, 47.57], [1.77, 5.86, 46.63], [5.83, 5.18, 46.63], [5.56, 7.4, 45.69], [2.03, 7.4, 45.75], [6.95, 3.33, 44.72], [0.63, 0.21, 44.72], [5.92, 5.83, 43.78], [1.67, 5.2, 43.78], [0.27, 1.77, 42.8], [0.27, 5.52, 42.75], [0.57, 7.01, 41.82], [7.03, 4.04, 41.81], [5.26, 5.91, 40.94], [2.33, 5.14, 40.93], [2.03, 7.4, 39.95], [5.56, 7.4, 40.0], [6.96, 7.07, 38.98], [0.63, 3.96, 38.97], [2.39, 5.83, 38.07], [5.19, 5.2, 38.07], [0.27, 5.52, 37.1], [0.27, 1.77, 37.04], [0.57, 3.26, 36.11], [7.03, 0.29, 36.1], [1.74, 5.89, 35.21], [5.86, 5.14, 35.21], [5.56, 7.41, 34.26], [2.03, 7.4, 34.3], [6.97, 3.36, 33.26], [0.63, 0.15, 33.25], [5.81, 5.9, 32.43], [1.78, 5.22, 32.28], [0.23, 1.91, 31.34], [0.25, 5.72, 31.48], [0.45, 7.13, 30.49], [6.93, 4.35, 30.42]], "relaxed_positions_A": [[6.67, 4.56, 7.24], [3.14, 2.93, 7.24], [4.26, 5.13, 6.54], [0.74, 2.36, 6.54], [7.03, 1.24, 8.78], [3.5, 6.25, 8.78], [4.35, 1.27, 8.88], [0.82, 6.22, 8.88], [7.02, 4.98, 11.06], [3.49, 2.51, 11.06], [4.36, 5.01, 10.99], [0.84, 2.48, 10.99], [7.05, 1.25, 13.18], [3.52, 6.25, 13.18], [4.39, 1.25, 13.18], [0.87, 6.25, 13.18], [7.05, 5.0, 15.34], [3.52, 2.5, 15.34], [4.39, 5.0, 15.34], [0.87, 2.5, 15.34], [7.05, 1.25, 17.51], [3.52, 6.25, 17.51], [4.39, 1.25, 17.51], [0.87, 6.25, 17.51], [7.05, 5.0, 19.67], [3.52, 2.5, 19.67], [4.39, 5.0, 19.67], [0.87, 2.5, 19.67], [7.05, 1.25, 21.83], [3.52, 6.25, 21.83], [4.39, 1.25, 21.83], [0.87, 6.25, 21.83], [0.01, 4.96, 23.98], [3.53, 2.54, 23.97], [4.4, 5.04, 24.0], [0.88, 2.46, 24.01], [0.03, 1.12, 26.15], [3.49, 6.37, 26.11], [4.43, 1.35, 26.15], [0.85, 6.12, 26.2], [6.8, 4.51, 28.02], [3.41, 2.91, 28.01], [4.35, 5.3, 28.32], [0.92, 2.22, 28.35], [5.9, 1.94, 49.43], [1.68, 1.6, 49.44], [3.79, 1.77, 48.4], [3.79, 5.52, 48.42], [4.04, 7.09, 47.55], [3.56, 3.95, 47.55], [5.29, 2.11, 46.61], [2.3, 1.43, 46.6], [2.03, 3.65, 45.66], [5.56, 3.65, 45.72], [3.43, 7.07, 44.7], [4.16, 3.96, 44.7], [2.39, 2.09, 43.76], [5.19, 1.45, 43.75], [3.79, 5.52, 42.78], [3.79, 1.77, 42.73], [4.1, 3.26, 41.79], [3.5, 0.29, 41.79], [1.74, 2.16, 40.92], [5.86, 1.39, 40.91], [5.56, 3.65, 39.92], [2.03, 3.65, 39.98], [3.43, 3.33, 38.95], [4.16, 0.21, 38.95], [5.92, 2.09, 38.05], [1.67, 1.45, 38.04], [3.79, 1.77, 37.07], [3.79, 5.52, 37.02], [4.1, 7.01, 36.09], [3.5, 4.04, 36.08], [5.26, 2.16, 35.21], [2.32, 1.41, 35.21], [2.04, 3.64, 34.19], [5.56, 3.65, 34.28], [3.44, 7.15, 33.27], [4.15, 3.91, 33.24], [2.3, 2.09, 32.27], [5.3, 1.37, 32.37], [3.87, 5.35, 31.34], [3.78, 1.52, 31.44], [4.15, 2.81, 30.28], [3.51, 0.06, 30.54], [2.38, 5.69, 49.43], [5.2, 5.34, 49.44], [0.27, 5.52, 48.4], [0.27, 1.77, 48.42], [0.51, 3.34, 47.55], [0.04, 0.2, 47.55], [1.77, 5.86, 46.61], [5.83, 5.18, 46.6], [5.55, 7.4, 45.66], [2.03, 7.4, 45.72], [6.95, 3.33, 44.7], [0.63, 0.21, 44.7], [5.92, 5.83, 43.76], [1.67, 5.2, 43.75], [0.27, 1.77, 42.78], [0.27, 5.52, 42.73], [0.57, 7.01, 41.79], [7.02, 4.04, 41.79], [5.26, 5.91, 40.92], [2.33, 5.14, 40.91], [2.03, 7.4, 39.92], [5.56, 7.4, 39.98], [6.96, 7.08, 38.95], [0.63, 3.96, 38.95], [2.39, 5.83, 38.05], [5.19, 5.2, 38.04], [0.27, 5.52, 37.07], [0.27, 1.77, 37.02], [0.57, 3.26, 36.09], [7.02, 0.29, 36.08], [1.74, 5.89, 35.21], [5.85, 5.14, 35.22], [5.56, 7.41, 34.24], [2.03, 7.4, 34.3], [6.97, 3.36, 33.25], [0.63, 0.15, 33.25], [5.81, 5.89, 32.45], [1.79, 5.22, 32.28], [0.22, 1.92, 31.32], [0.26, 5.72, 31.49], [0.43, 7.15, 30.51], [6.93, 4.37, 30.42]], "largest_force_eV_per_A": 0.066}, "run_times": ["structure search with the learned potential PET-MAD and D3 (128 atoms): 326 s on 16 vCPUs (AMD EPYC).", "r²SCAN+rVV10 potentials and edges of a bulk crystal in our DFT code, 2 runs (4 to 12 atoms): 6 s each on 16 vCPUs (AMD EPYC).", "HSE06 band edges of a bulk crystal in our DFT code, 2 runs (4 to 12 atoms): 10 to 26 s each on 16 vCPUs (AMD EPYC, Intel Xeon).", "r²SCAN+rVV10 relaxation of a slab in our DFT code, 3 runs (44 to 128 atoms): 33 to 150 s each on 16 vCPUs (AMD EPYC).", "r²SCAN+rVV10 single point of a slab in our DFT code, 3 runs (44 to 128 atoms): 49 to 246 s each on 16 vCPUs (AMD EPYC, Intel Xeon)."]}